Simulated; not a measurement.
{"series": "The size of Co on a site of Hf in crystals with a gap, at the charge -1", "what_changes": "the host", "about": "These values are gathered from the members' own records, and the series may have further members that aren't given here. A pair of members is compared in the methods that have both. The methods disagree on it if two put it in opposite orders, each by more than any stated margin, and it's otherwise too close to tell if one is within that margin. Signs are counted likewise. A percentage is null where the mean size is within the margin. Agreement between methods doesn't show that they're right.", "quantities": [{"quantity": "the relaxation volume with the Fermi level tied to the valence band's edge, in Å³", "methods_and_checks": ["Plane-wave PAW DFT, from supercells' stresses, with each method on its own lattice. Against measurements, and as a share of their mean size, HSE06 missed the volumes of 12 dopants in Si, Ge, GaAs and diamond by 20% on average, the pressure shifts of 16 levels in Si, Ge, GaAs and InP by 19%, and the traceless dipoles of 6 defects in Si and diamond by 26%, with every clear sign right. Most of those levels' shifts are largely the band's own. No other host was checked, and so no oxide or nitride."], "members": [{"member": "monoclinic HfO2", "HSE06": -2.1, "DD-r²SCAN": -1.4, "r²SCAN": -1.4}, {"member": "polar Hf0.5Zr0.5O2 with its cations ordered", "HSE06": -0.8, "DD-r²SCAN": -1.0, "r²SCAN": -0.6}, {"member": "zircon-type HfSiO4", "HSE06": -3.2, "DD-r²SCAN": -3.6, "r²SCAN": -2.9}], "agreement": {"margin": 0.7, "all methods": {"on_each_member's_sign": {"agree": 2, "disagree": 0, "too_close_to_tell": 1}, "on_each_pair's_order": {"agree": 2, "disagree": 0, "too_close_to_tell": 1}}, "DD-r²SCAN against HSE06": {"on_each_member's_sign": {"agree": 3, "disagree": 0}, "on_each_pair's_order": {"agree": 2, "disagree": 0, "too_close_to_tell": 1}, "mean_difference": 0.0333, "mean_absolute_difference_as_percent_of_the_mean_size": 21.3, "mean_absolute_difference_in_changes_between_members_as_percent_of_their_mean_size": 45.8}, "r²SCAN against HSE06": {"on_each_member's_sign": {"agree": 2, "disagree": 0, "too_close_to_tell": 1}, "on_each_pair's_order": {"agree": 3, "disagree": 0}, "mean_difference": 0.4, "mean_absolute_difference_as_percent_of_the_mean_size": 19.7, "mean_absolute_difference_in_changes_between_members_as_percent_of_their_mean_size": 20.8}}}]}